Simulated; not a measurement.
{"formula": "Ca3Gd4O9", "space_group": "R3", "property": "band gap", "method": {"name": "HSE06, without phonons or spin–orbit coupling", "program": "dft"}, "notes": ["Whether the gap is direct is judged in the zone of the magnetic cell, which is twice as large as the crystal's primitive cell and folds its bands.", "HSE06 with spin–orbit coupling isn't set up here for magnets.", "The remaining notes are on the crystal's structure and ground state.", "r²SCAN can choose the wrong magnetic order, or give one to a crystal that really has none."], "caution": "The crystal's structure or ground state is in some doubt; see the notes after the results.", "values": {"band_gap_eV": 5.21, "gap_type": "direct", "least_direct_gap_eV": 5.21, "band_gap_with_spin_orbit_eV": null}, "structure": {"cell": {"a": 5.839, "c": 25.449}, "sites": [["Ca", "3a", 0, 0, 0], ["Ca", "3a", 0, 0, 0.1812], ["Ca", "3a", 0, 0, 0.5652], ["Gd", "3a", 0, 0, 0.3083], ["Gd", "3a", 0, 0, 0.4352], ["Gd", "3a", 0, 0, 0.7425], ["Gd", "3a", 0, 0, 0.8732], ["O", "9b", 0.023, 0.6506, 0.0372], ["O", "9b", 0.0411, 0.3372, 0.9236], ["O", "9b", 0.0436, 0.7079, 0.485]], "relaxed_in": "r²SCAN", "starting_structure": "a guess, made by putting other elements into a known structure and scaling its cell"}, "ground_state": {"method": "r²SCAN", "program": "dft", "energy_above_hull_meV_per_atom": 143, "band_gap_eV": 3.89, "magnetic_order": "antiferromagnetic", "kind_of_order_is_decided_in_this_method": false}, "notes_on_the_results": {"notes": ["The remaining notes are on the crystal's structure and ground state.", "The crystal's relaxation moved far from the starting structure.", "The magnetic order is undecided, since the lowest states are too close to rank with confidence.", "The gap depends on the order: in r²SCAN and on the same k-points, another state, with a net moment of 14.0 μB per formula unit, has a gap that is 0.17 eV narrower."], "on_the_method": {"known_error": "In our tests on crystals other than halides to which it gave 4 to 6 eV, HSE06 missed 14 measured band gaps by 0.4 eV on average, nearly always too narrow, and 28 edges of absorption by as much, either way."}}, "run_times": {"this_property": ["HSE06 single point with band energies (32 atoms, 16 k-points, bands at 1 k-point, spin-polarised): 1.9 min on 16 vCPUs (AMD EPYC)."]}}